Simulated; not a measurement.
{"formula": "Y2Mn3Al9", "space_group": "Cmcm", "property": "orbital make-up of the electronic states", "method": {"name": "r²SCAN, with Löwdin's projections of the states", "program": "our DFT code", "known_error": "In our tests on 61 crystals, our DFT code and VASP agreed within 0.05 eV on a centre and 1 point on a share nine times in ten, but another choice of orbitals often changes a share by 10 to 60% of itself, and typically moves a centre by 0.1 eV, or by 0.3 for an early metal's d and 0.7 for a metal's p."}, "notes": ["Our DFT code projects the states on free atoms' orbitals, made orthogonal by Löwdin's method, and our own script averages over energy, so counts and shares are approximate.", "A shell's centre is the mean energy of the middle 80% of its filled states, over all its element's atoms, and its marks are the means around their 10% and 90% points. Its count includes its share of the bonds, so a formally empty shell has one too.", "Energies are from the Fermi level, and states are counted down to −12 eV, or −17 for Y 4d and Al 3p. A shell may have gaps between its marks, so its centre is a mean and needn't be a level. Weight in a distant band can pull a mark far out, and the centre too.", "Densities of states are of both spins, and are converged to about 5%, except beside narrow peaks and in dips. Those at the Fermi level are averaged over about 0.1 eV, so beside a steep edge they take in its tail.", "The rest of the states lies in shells that aren't named, such as most elements' outer s, or in no orbital, as between the atoms. Most metals' empty p shells aren't projected on, so their neighbours' counts and shares take in part of that weight.", "The d shell of Y is wide enough to take in part of the neighbours' states, so its weight in the filled states and at the Fermi level can be too high.", "The remaining notes are on the crystal's structure and ground state.", "r²SCAN can give a metal moments that are too large, or that the real one lacks, and can choose the wrong order."], "values": {"filled_shells": {"Y 4d": {"electrons_per_atom": 2.4, "centre_eV": -2.4, "lower_mark_eV": -5.8, "upper_mark_eV": -0.6}, "Mn 3d": {"electrons_per_atom": 5.8, "centre_eV": -2.72, "lower_mark_eV": -4.2, "upper_mark_eV": -0.8}, "Al 3p": {"electrons_per_atom": 2.2, "centre_eV": -3.48, "lower_mark_eV": -7.5, "upper_mark_eV": -0.9}}, "states_at_the_fermi_level_per_eV_per_atom": 0.32, "mean_states_per_eV_per_atom_in_ranges_from_the_fermi_level": {"−1.5 to 0 eV": 0.47, "−0.3 to 0 eV": 0.34, "0 to 0.3 eV": 0.36, "0 to 1.5 eV": 0.56}, "shares_at_the_fermi_level_percent": {"Mn 3d": 51, "Al 3p": 26, "Y 4d": 13, "the rest": 11}, "states_at_the_fermi_level_per_eV_per_atom_of_its_element": {"Y 4d": 0.29, "Mn 3d": 0.75, "Al 3p": 0.13}}, "structure": {"cell": {"a": 13.04, "b": 7.634, "c": 9.563}, "sites": [["Y", "8g", 0.1613, 0.1675, 0.25], ["Mn", "4a", 0, 0, 0], ["Mn", "8e", 0.325, 0, 0], ["Al", "4c", 0, 0.8692, 0.25], ["Al", "8f", 0, 0.3398, 0.0537], ["Al", "8g", 0.1059, 0.5547, 0.25], ["Al", "16h", 0.1643, 0.1714, 0.5773]], "relaxed_in": "r²SCAN", "starting_structure": "a guess, made by putting other elements into another crystal's structure, and relaxing or resizing it with learned potentials"}, "ground_state": {"method": "r²SCAN", "program": "our DFT code", "energy_above_hull_meV_per_atom": 36, "magnetic_order": "ferromagnetic"}, "notes_on_the_results": {"notes": ["Within 1.5 eV of the Fermi level the density of states, per eV and atom and averaged over about 0.1 eV, is highest (0.98) at +0.70 eV. It stays above half of that from +0.38 to +1.08 eV. Within 1.5 eV of the Fermi level it is lowest (0.31) at +1.40 eV."]}, "run_times": {"this_property": ["Our DFT code, r²SCAN single point with density of states (28 atoms, 144 k-points, 700-point k-mesh for the density of states, spin-polarised): 2.2 min on 16 vCPUs (AMD EPYC)."]}}